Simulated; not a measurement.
{"subject": "Diffusion of F as an interstitial along the Σ7 (321)[-111] symmetric tilt boundary of RuAl (CsCl type)", "series": ["Interstitials diffusing along the Σ7 (321)[-111] symmetric tilt boundary of RuAl (CsCl type), in which the moving element changes", "Diffusion of F as an interstitial along grain boundaries of RuAl (CsCl type), in which the boundary changes"], "method": "Plane-wave PAW r²SCAN, at a cutoff of 570 eV, with no spin–orbit coupling, zero-point energy, tunnelling or entropy. The periodic cell has 180 sites and one defect, 9.4 Å from its images. Its size is fixed, as are the atoms at its second boundary, 12.2 Å away. The perfect crystal's cell has 128 sites, and meshes that are about as dense. A learned potential proposed the defect's forms and the hops between them, some of several atoms at once, within about 4.5 Å of the boundary. An optimiser of ours then relaxed on r²SCAN's forces the forms that might be lowest, and the forms and saddles of the lowest routes, aiming at 0.03 eV/Å, on 4 k-points and with a Gaussian smearing of 0.25 eV. Those runs had no spin. Hops in which atoms pass from site to site in a ring round the cell, or that take an antisite about half its width from the rest of the defect, were left out. Each relaxed hop was traced from end to end, in steps that move no atom by more than about 1 Å, so a short one may have no points but its ends and its top. No frequencies were calculated. Each energy is a single point on 23 k-points, with a search for lower electronic states, extrapolated from a smearing of 0.15 eV. There the program solves a few k-points and interpolates to the rest, and the search's trials take a coarser mesh. The other methods are such single points on r²SCAN's deciding structures, on 23 k-points, scaled to their own volume of RuAl: PBEsol (510 eV, lengths × 0.9975) and RPBE (510 eV, lengths × 1.0131). Lengths, charges and moments are r²SCAN's. A route is a chain of hops that carries F on without end, at least partly along the named direction, and its migration barrier is its highest point over that defect's lowest form. Each migration barrier counts from the lowest state in its own cell, so where the boundary binds the mover it can have a higher one than the crystal and still carry more.", "known_errors": "In random cases without a gap, a second search, twice as hard and on another potential, changed the easiest direction's value by 0.03 eV on average (2% of the mean value), and by over 0.1 eV in 4 of 32, and the other direction's by 0.02 eV on average (1% of the mean value), and by over 0.1 eV in 3 of 32. In tests, mostly of metals' grain boundaries, a new search in a cell of about twice the area changed the easiest direction's value by 0.15 eV on average (8% of the mean value), and by over 0.1 eV in 7 of 12, and the other direction's by 0.13 eV on average (6% of the mean value), and by over 0.1 eV in 3 of 11. One ordered boundary or interface at 0 K isn't a real one, which is more disordered and has many routes.", "lab_check": "Too few measurements could be compared to pass or fail our migration barriers in conducting compounds. The mean error of r²SCAN was 1.56 eV for 3 loosely measured activation energies of guests in films of TiN (205% of their size, with all of ours too high). Such measurements disagree widely, and a film may have open gaps between its grains.", "clean_boundary": {"method": "r²SCAN", "crystal": "CsCl type", "sigma": 7, "disorientation_deg": 38.21, "energy_J_m2": 1.542, "excess_volume_A": 0.24, "work_of_separation_J_m2": 3.82, "roomiest_hole_radius_A": 1.94, "roomiest_hole_radius_in_the_bulk_A": 1.67, "repeat_in_coincidence_cells": 1, "found_by": "A search of 764 trials on interatomic potentials, ranked by the learned PET-MAD, varied the grains' slide, the boundary's number of atoms and its repeat, at the crystal's composition. r²SCAN relaxed the lowest candidates, and this is the lowest of those that ended soundly, or the simplest that ties with it."}, "in_the_perfect_crystal": [{"defect": "F as an interstitial", "searched": {"PET-MAD": {"starts": 23, "forms": 2, "paths": 60}, "r²SCAN": {"forms": 2, "paths": 11, "further_tops_looked_at": 5}}, "forms": [{"form": "A", "F": {"neighbours_A": {"Al": [1.89, 1.89], "Ru": [2.11, 2.11]}, "next_atom_beyond_those_A": 2.74, "Voronoi_volume_A3": 10.1, "Bader_charge_e": -0.96, "moment_muB": 0.0}, "over_the_lowest_form_eV": {"r²SCAN": 0.0}}, {"form": "B", "F": {"neighbours_A": {"Al": [1.85, 1.85], "Ru": [2.24, 2.26, 2.27, 2.29]}, "next_atom_beyond_those_A": 3.35, "Voronoi_volume_A3": 9.4, "Bader_charge_e": -0.96, "moment_muB": 0.0}, "over_the_lowest_form_eV": {"r²SCAN": 0.17}}], "main_hops": [{"hop": 1, "between_forms": ["A", "A"], "atoms_that_move_A": [["F", 2.98], ["Ru", 0.9]], "F_at_the_top": {"neighbours_A": {"Al": [1.87, 2.25, 2.28], "Ru": [2.09, 2.09]}, "next_atom_beyond_those_A": 2.63, "Voronoi_volume_A3": 10.2, "Bader_charge_e": -0.96, "moment_muB": 0.0}, "top_over_its_two_ends_eV": {"r²SCAN": [0.12, 0.12]}, "top_over_the_lowest_form_eV": {"r²SCAN": 0.12}}], "lowest_route_in_any_direction": {"hops_in_a_repeat": 2, "repeat_A": 2.98, "highest_hop": 1, "migration_barrier_eV": {"r²SCAN": 0.12, "PBEsol": 0.12, "RPBE": 0.1}}}], "at_the_boundary": [{"defect": "F as an interstitial", "searched": {"PET-MAD": {"starts": 222, "forms": 42, "paths": 336}, "r²SCAN": {"forms": 11, "paths": 11, "further_tops_looked_at": 25}}, "forms": [{"form": "A", "F": {"height_A": 0.93, "neighbours_A": {"Al": [1.91, 1.96], "Ru": [2.19, 2.29]}, "next_atom_beyond_those_A": 2.67, "Voronoi_volume_A3": 11.7, "Bader_charge_e": -0.95}, "atoms_between_sites": ["Al", "F"], "over_the_lowest_form_eV": {"r²SCAN": 0.0}}, {"form": "B", "F": {"height_A": 0.76, "neighbours_A": {"Al": [1.89, 1.95]}, "next_atom_beyond_those_A": 2.2, "Voronoi_volume_A3": 11.7, "Bader_charge_e": -0.95}, "over_the_lowest_form_eV": {"r²SCAN": 0.01}}, {"form": "C", "F": {"height_A": 1.28, "neighbours_A": {"Al": [1.88, 2.18, 2.35], "Ru": [2.18, 2.25]}, "next_atom_beyond_those_A": 2.72, "Voronoi_volume_A3": 11.3, "Bader_charge_e": -0.94}, "over_the_lowest_form_eV": {"r²SCAN": 0.15}}, {"form": "D", "F": {"height_A": 1.4, "neighbours_A": {"Al": [1.87, 2.44, 2.48], "Ru": [2.2, 2.25]}, "next_atom_beyond_those_A": 2.59, "Voronoi_volume_A3": 11.6, "Bader_charge_e": -0.92}, "atoms_between_sites": ["Al", "F"], "host_atoms_well_off_their_sites": 1, "over_the_lowest_form_eV": {"r²SCAN": 0.49}}, {"form": "E", "F": {"height_A": 1.44, "neighbours_A": {"Al": [1.85, 1.89]}, "next_atom_beyond_those_A": 2.24, "Voronoi_volume_A3": 11.3, "Bader_charge_e": -0.99}, "atoms_between_sites": ["F", "Ru"], "host_atoms_well_off_their_sites": 1, "over_the_lowest_form_eV": {"r²SCAN": 1.15}}], "main_hops": [{"hop": 1, "between_forms": ["A", "D"], "atoms_that_move_A": [["F", 2.65]], "F_at_the_top": {"height_A": 1.31, "neighbours_A": {"Al": [1.85], "Ru": [2.18, 2.24]}, "next_atom_beyond_those_A": 2.51, "Voronoi_volume_A3": 12.4, "Bader_charge_e": -0.9, "moment_muB": 0.01}, "top_over_its_two_ends_eV": {"r²SCAN": [0.61, 0.11]}, "top_over_the_lowest_form_eV": {"r²SCAN": 0.61}}, {"hop": 2, "between_forms": ["B", "C"], "atoms_that_move_A": [["F", 2.58]], "F_at_the_top": {"height_A": 1.15, "neighbours_A": {"Al": [2.04, 2.4, 2.51, 2.68], "Ru": [2.16, 2.16, 2.51]}, "next_atom_beyond_those_A": 2.99, "Voronoi_volume_A3": 11.6, "Bader_charge_e": -0.89}, "top_over_its_two_ends_eV": {"r²SCAN": [0.64, 0.5]}, "top_over_the_lowest_form_eV": {"r²SCAN": 0.65}}, {"hop": 3, "between_forms": ["B", "C"], "atoms_that_move_A": [["F", 3.26]], "F_at_the_top": {"height_A": 0.83, "neighbours_A": {"Al": [1.74]}, "next_atom_beyond_those_A": 2.19, "Voronoi_volume_A3": 11.8, "Bader_charge_e": -0.89}, "top_over_its_two_ends_eV": {"r²SCAN": [0.71, 0.57]}, "top_over_the_lowest_form_eV": {"r²SCAN": 0.72}}, {"hop": 4, "between_forms": ["A", "E"], "atoms_that_move_A": [["F", 2.45], ["Ru", 1.05]], "F_at_the_top": {"height_A": 0.6, "neighbours_A": {"Al": [1.81]}, "next_atom_beyond_those_A": 2.26, "Voronoi_volume_A3": 11.7, "Bader_charge_e": -0.98}, "top_over_its_two_ends_eV": {"r²SCAN": [1.65, 0.5]}, "top_over_the_lowest_form_eV": {"r²SCAN": 1.65}}, {"hop": 5, "between_forms": ["E", "D"], "atoms_that_move_A": [["F", 3.36], ["Ru", 1.07]], "F_at_the_top": {"height_A": 1.51, "neighbours_A": {"Al": [1.78, 1.78], "Ru": [2.11]}, "next_atom_beyond_those_A": 2.52, "Voronoi_volume_A3": 10.7, "Bader_charge_e": -0.99}, "top_over_its_two_ends_eV": {"r²SCAN": [0.93, 1.59]}, "top_over_the_lowest_form_eV": {"r²SCAN": 2.08}}], "lowest_route_along_[-111]": {"hops_in_a_repeat": 2, "repeat_A": {"[-111]": 5.17, "[1-45]": 0.0}, "highest_hop": 3, "migration_barrier_eV": {"r²SCAN": 0.72, "PBEsol": 0.73, "RPBE": 0.68}}, "lowest_route_along_[1-45]": {"hops_in_a_repeat": 3, "repeat_A": {"[-111]": 3.44, "[1-45]": 6.44}, "highest_hop": 5, "migration_barrier_eV": {"r²SCAN": 2.08, "PBEsol": 2.11, "RPBE": 1.93}}}], "result": {"in the perfect crystal": {"migration_barrier_eV": {"r²SCAN": 0.12, "PBEsol": 0.12, "RPBE": 0.1}}, "along [-111]": {"migration_barrier_eV": {"r²SCAN": 0.72, "PBEsol": 0.73, "RPBE": 0.68}}, "along [1-45]": {"migration_barrier_eV": {"r²SCAN": 2.08, "PBEsol": 2.11, "RPBE": 1.93}}, "segregation_energy_eV_negative_if_bound": {"r²SCAN": -2.17, "PBEsol": -2.2, "RPBE": -2.08}, "easiest_top_over_the_lowest_state_in_the_perfect_crystal_eV": {"r²SCAN": -1.44, "PBEsol": -1.47, "RPBE": -1.4}, "easiest_direction_less_the_perfect_crystal_eV": {"r²SCAN": 0.6, "PBEsol": 0.61, "RPBE": 0.58}, "agreement": "The methods agree on the sign. In r²SCAN, PBEsol and RPBE the migration barrier is higher along the boundary. They span 0.03 eV, or 5% of the largest.", "with_the_segregation_energy_counted": {"about": "That difference plus the segregation energy is the change in the activation energy of the flux that this defect carries, while it's dilute and in equilibrium with the perfect crystal. A strongly bound one soon fills its sites, and then gains less. Another defect may carry more.", "easiest_direction_less_the_perfect_crystal_eV": {"r²SCAN": -1.56, "PBEsol": -1.58, "RPBE": -1.5}, "agreement": "The methods agree on the sign. In r²SCAN, PBEsol and RPBE that flux has a lower activation energy along the boundary. They span 0.08 eV, or 5% of the largest."}, "log10_rates": {"about": "The common logarithm of (kT/h) exp(−E/kT), per second, with that migration barrier as E. The prefactor is assumed, and entropies and correlation are left out, so it may be off by a few powers of ten. It's for a defect that is already there.", "at_100_C": {"easiest direction": {"r²SCAN": 3.2, "PBEsol": 3.0, "RPBE": 3.7, "spread": 0.7}, "perfect crystal": {"r²SCAN": 11.3, "PBEsol": 11.3, "RPBE": 11.5, "spread": 0.2}}, "at_400_C": {"easiest direction": {"r²SCAN": 7.8, "PBEsol": 7.7, "RPBE": 8.1, "spread": 0.4}, "perfect crystal": {"r²SCAN": 12.2, "PBEsol": 12.2, "RPBE": 12.4, "spread": 0.2}}}}, "structures": {"of": "F as an interstitial, at the boundary, relaxed in r²SCAN", "cell_A": [[8.6113, -6.4441, 0.0], [6.889, 6.4441, 0.0], [0.0, 0.0, 24.3946]], "boundary_at_z_A": 12.2, "symbols": "Ru Al Al Ru Al Ru Al Ru Ru Al Al Ru Al Ru Al Ru Ru Al Al Ru Al Ru Al Ru Ru Al Ru Al Ru Al Ru Al Al Ru Al Ru Ru Al Al Ru Al Ru Al Ru Al Ru Al Ru Al Ru Al Ru Ru Al Ru Al Ru Al Ru Al Ru Al Al Ru Al Ru Ru Al Al Ru Al Ru Al Ru Al Ru Ru Al Ru Al Ru Al Ru Al Al Ru Al Ru Ru Al Al Ru Al Ru Al Ru Al Ru Al Ru Al Ru Al Ru Ru Al Ru Al Ru Al Ru Al Ru Al Al Ru Al Ru Ru Al Al Ru Al Ru Al Ru Al Ru Ru Al Ru Al Ru Al Ru Al Al Ru Al Ru Ru Al Al Ru Al Ru Al Ru Al Ru Al Ru Al Ru Al Ru Ru Al Ru Al Ru Al Ru Al Ru Al Al Ru Al Ru Ru Al Al Ru Al Ru Al Ru Al Ru F", "lowest_form_A": [[5.15, 5.4, 1.2], [2.59, 5.36, 1.29], [2.49, 5.55, 22.92], [5.05, 5.54, 22.98], [6.0, 3.39, 24.08], [3.42, 3.36, 24.21], [4.2, 0.96, 24.32], [1.65, 1.0, 24.38], [10.31, 5.4, 1.2], [7.76, 5.36, 1.29], [7.66, 5.55, 22.92], [10.21, 5.54, 22.98], [11.16, 3.39, 24.08], [8.59, 3.36, 24.21], [9.37, 0.96, 24.32], [6.82, 1.0, 24.38], [15.48, 5.4, 1.2], [12.93, 5.36, 1.29], [12.82, 5.55, 22.92], [15.38, 5.54, 22.98], [16.33, 3.39, 24.08], [13.75, 3.36, 24.21], [14.54, 0.96, 24.32], [11.98, 1.0, 24.38], [5.32, 1.32, 2.07], [2.76, 1.32, 2.17], [1.65, 3.58, 2.7], [4.24, 3.6, 2.74], [3.46, 5.92, 3.61], [6.06, 5.92, 3.62], [3.51, 1.8, 4.43], [0.94, 1.79, 4.45], [2.58, 4.07, 5.14], [5.18, 4.09, 5.14], [4.35, 6.4, 5.99], [1.76, 6.39, 6.0], [1.77, 2.24, 6.81], [4.36, 2.26, 6.78], [6.06, 4.6, 7.5], [3.47, 4.55, 7.54], [0.9, 0.4, 8.42], [3.49, 0.42, 8.35], [2.7, 2.73, 9.12], [5.38, 2.73, 9.05], [4.25, 5.04, 9.83], [1.71, 4.95, 9.99], [4.38, 0.79, 10.59], [1.86, 1.07, 10.86], [0.8, 3.15, 12.06], [3.26, 3.26, 12.57], [2.6, 5.59, 12.14], [5.16, 5.56, 12.11], [1.72, 1.04, 13.48], [4.31, 0.99, 13.6], [1.58, 5.07, 14.29], [4.16, 5.1, 14.35], [5.19, 2.83, 15.0], [2.63, 2.83, 15.05], [3.41, 0.5, 15.88], [0.82, 0.51, 15.88], [3.39, 4.66, 16.68], [5.96, 4.65, 16.69], [4.3, 2.37, 17.41], [1.7, 2.37, 17.41], [2.54, 0.06, 18.24], [5.13, 0.06, 18.23], [5.11, 4.21, 19.07], [2.51, 4.2, 19.07], [0.84, 1.91, 19.78], [3.42, 1.92, 19.79], [5.99, 6.07, 20.61], [3.4, 6.06, 20.6], [4.18, 3.73, 21.46], [1.61, 3.75, 21.48], [2.62, 1.49, 22.11], [5.19, 1.5, 22.18], [10.48, 1.33, 2.06], [7.93, 1.32, 2.18], [6.82, 3.57, 2.7], [9.4, 3.6, 2.75], [8.63, 5.91, 3.61], [11.22, 5.91, 3.62], [8.68, 1.8, 4.45], [6.11, 1.79, 4.48], [7.74, 4.08, 5.16], [10.34, 4.08, 5.16], [9.51, 6.38, 5.98], [6.94, 6.4, 6.0], [6.95, 2.25, 6.84], [9.55, 2.26, 6.85], [11.22, 4.55, 7.54], [8.64, 4.55, 7.57], [6.08, 0.34, 8.38], [8.66, 0.41, 8.39], [7.94, 2.75, 9.25], [10.46, 2.74, 9.27], [9.41, 5.02, 9.9], [6.82, 4.96, 9.96], [9.56, 0.94, 10.7], [7.0, 1.0, 10.78], [6.11, 3.25, 12.58], [8.59, 3.12, 12.06], [7.77, 5.56, 12.12], [10.31, 5.56, 12.16], [6.93, 1.0, 13.43], [9.48, 1.06, 13.52], [6.8, 5.11, 14.31], [9.34, 5.1, 14.38], [10.39, 2.85, 14.94], [7.8, 2.83, 15.0], [8.58, 0.52, 15.84], [5.99, 0.5, 15.84], [8.55, 4.64, 16.68], [11.13, 4.65, 16.7], [9.47, 2.37, 17.38], [6.87, 2.36, 17.41], [7.72, 0.06, 18.23], [10.3, 0.07, 18.22], [10.27, 4.2, 19.07], [7.68, 4.2, 19.07], [6.01, 1.92, 19.78], [8.59, 1.93, 19.79], [11.16, 6.07, 20.61], [8.56, 6.06, 20.61], [9.35, 3.73, 21.46], [6.78, 3.74, 21.48], [7.79, 1.48, 22.1], [10.36, 1.5, 22.18], [15.64, 1.32, 2.06], [13.1, 1.32, 2.17], [11.98, 3.57, 2.7], [14.57, 3.6, 2.75], [13.8, 5.91, 3.61], [16.39, 5.92, 3.63], [13.85, 1.8, 4.45], [11.27, 1.78, 4.48], [12.91, 4.07, 5.16], [15.51, 4.08, 5.16], [14.68, 6.38, 5.99], [12.1, 6.38, 5.99], [12.12, 2.25, 6.84], [14.71, 2.26, 6.84], [16.39, 4.55, 7.55], [13.82, 4.53, 7.56], [11.23, 0.39, 8.4], [13.83, 0.43, 8.38], [13.07, 2.73, 9.22], [15.62, 2.75, 9.27], [14.58, 5.0, 9.9], [12.04, 4.92, 9.96], [14.74, 0.98, 10.71], [12.16, 1.0, 10.8], [11.18, 3.15, 11.99], [13.75, 3.13, 12.08], [12.93, 5.54, 12.12], [15.49, 5.56, 12.15], [12.07, 1.09, 13.42], [14.63, 1.03, 13.5], [11.94, 5.05, 14.3], [14.49, 5.07, 14.36], [15.55, 2.82, 14.94], [12.99, 2.82, 15.01], [13.74, 0.52, 15.83], [11.15, 0.5, 15.83], [13.73, 4.65, 16.68], [16.3, 4.66, 16.69], [14.63, 2.37, 17.38], [12.04, 2.36, 17.39], [12.88, 0.07, 18.23], [15.46, 0.06, 18.24], [15.44, 4.21, 19.06], [12.84, 4.2, 19.06], [11.18, 1.91, 19.78], [13.76, 1.93, 19.78], [16.32, 6.07, 20.6], [13.73, 6.06, 20.6], [14.51, 3.73, 21.46], [11.94, 3.75, 21.48], [12.96, 1.49, 22.1], [15.52, 1.5, 22.18], [4.86, 2.51, 11.27]], "top_of_the_easiest_route_A": [[5.15, 5.4, 1.2], [2.59, 5.36, 1.29], [2.49, 5.55, 22.92], [5.05, 5.54, 22.98], [6.0, 3.39, 24.08], [3.42, 3.36, 24.21], [4.2, 0.96, 24.32], [1.65, 1.0, 24.38], [10.31, 5.4, 1.2], [7.76, 5.36, 1.29], [7.66, 5.55, 22.92], [10.21, 5.54, 22.98], [11.16, 3.39, 24.08], [8.59, 3.36, 24.21], [9.37, 0.96, 24.32], [6.82, 1.0, 24.38], [15.48, 5.4, 1.2], [12.93, 5.36, 1.29], [12.82, 5.55, 22.92], [15.38, 5.54, 22.98], [16.33, 3.39, 24.08], [13.75, 3.36, 24.21], [14.54, 0.96, 24.32], [11.98, 1.0, 24.38], [5.31, 1.3, 2.07], [2.76, 1.3, 2.18], [1.66, 3.55, 2.69], [4.24, 3.59, 2.75], [3.46, 5.89, 3.61], [6.06, 5.89, 3.62], [3.52, 1.77, 4.44], [0.94, 1.76, 4.46], [2.58, 4.04, 5.14], [5.18, 4.05, 5.16], [4.34, 6.36, 5.99], [1.76, 6.36, 5.99], [1.79, 2.22, 6.81], [4.38, 2.22, 6.83], [6.05, 4.51, 7.55], [3.47, 4.5, 7.54], [0.91, 0.34, 8.37], [3.5, 0.36, 8.37], [2.71, 2.69, 9.2], [5.28, 2.68, 9.24], [4.3, 4.94, 9.87], [1.74, 4.99, 9.92], [4.43, 0.88, 10.69], [1.86, 0.86, 10.74], [0.91, 3.12, 11.29], [3.57, 3.07, 11.87], [2.66, 5.48, 12.14], [5.21, 5.44, 12.18], [1.77, 1.04, 13.42], [4.31, 1.1, 13.5], [1.57, 5.21, 14.36], [4.12, 5.16, 14.4], [5.24, 2.9, 14.92], [2.69, 2.85, 15.11], [3.44, 0.54, 15.83], [0.84, 0.53, 15.86], [3.39, 4.69, 16.7], [5.96, 4.69, 16.7], [4.32, 2.4, 17.38], [1.71, 2.38, 17.43], [2.56, 0.09, 18.22], [5.13, 0.09, 18.22], [5.11, 4.23, 19.07], [2.51, 4.23, 19.08], [0.84, 1.93, 19.79], [3.42, 1.95, 19.79], [5.99, 6.09, 20.61], [3.4, 6.08, 20.61], [4.18, 3.74, 21.46], [1.61, 3.76, 21.48], [2.63, 1.5, 22.1], [5.19, 1.5, 22.18], [10.48, 1.31, 2.07], [7.93, 1.3, 2.18], [6.82, 3.56, 2.69], [9.41, 3.59, 2.75], [8.63, 5.89, 3.61], [11.23, 5.89, 3.62], [8.68, 1.77, 4.45], [6.11, 1.76, 4.47], [7.75, 4.04, 5.15], [10.34, 4.05, 5.16], [9.51, 6.35, 5.99], [6.93, 6.34, 5.99], [6.96, 2.22, 6.83], [9.55, 2.22, 6.83], [11.21, 4.51, 7.55], [8.64, 4.49, 7.56], [6.08, 0.35, 8.38], [8.66, 0.38, 8.38], [7.87, 2.7, 9.24], [10.44, 2.69, 9.25], [9.45, 4.93, 9.89], [6.88, 4.94, 9.97], [9.58, 0.9, 10.71], [7.03, 0.89, 10.78], [6.09, 3.06, 11.8], [8.65, 3.11, 12.01], [7.82, 5.51, 12.14], [10.38, 5.48, 12.18], [6.91, 1.06, 13.4], [9.46, 1.11, 13.49], [6.73, 5.13, 14.29], [9.29, 5.13, 14.38], [10.4, 2.9, 14.92], [7.82, 2.86, 14.97], [8.59, 0.57, 15.84], [6.0, 0.56, 15.84], [8.55, 4.67, 16.67], [11.13, 4.68, 16.7], [9.48, 2.41, 17.38], [6.88, 2.4, 17.39], [7.71, 0.1, 18.22], [10.3, 0.1, 18.23], [10.27, 4.23, 19.06], [7.68, 4.22, 19.06], [6.01, 1.93, 19.77], [8.59, 1.95, 19.78], [11.16, 6.09, 20.6], [8.57, 6.07, 20.6], [9.34, 3.74, 21.46], [6.77, 3.76, 21.48], [7.79, 1.5, 22.1], [10.36, 1.51, 22.18], [15.64, 1.3, 2.07], [13.09, 1.3, 2.17], [11.99, 3.56, 2.69], [14.58, 3.59, 2.74], [13.8, 5.89, 3.61], [16.39, 5.89, 3.62], [13.84, 1.77, 4.43], [11.27, 1.76, 4.46], [12.91, 4.04, 5.14], [15.51, 4.06, 5.15], [14.68, 6.35, 6.0], [12.1, 6.35, 6.0], [12.12, 2.22, 6.82], [14.7, 2.21, 6.77], [16.38, 4.52, 7.53], [13.8, 4.5, 7.55], [11.25, 0.38, 8.36], [13.83, 0.37, 8.37], [13.01, 2.69, 9.22], [15.56, 2.66, 9.11], [14.62, 4.93, 9.87], [12.05, 4.94, 9.96], [14.74, 0.89, 10.7], [12.18, 0.89, 10.77], [11.23, 3.08, 11.83], [13.76, 3.08, 11.9], [13.0, 5.48, 12.13], [15.56, 5.5, 12.17], [12.07, 1.07, 13.39], [14.58, 1.06, 13.53], [11.92, 5.13, 14.29], [14.46, 5.16, 14.39], [15.56, 2.88, 15.05], [12.97, 2.86, 14.98], [13.76, 0.56, 15.86], [11.18, 0.58, 15.85], [13.72, 4.67, 16.68], [16.29, 4.69, 16.75], [14.63, 2.4, 17.43], [12.04, 2.4, 17.4], [12.89, 0.1, 18.24], [15.47, 0.09, 18.24], [15.44, 4.23, 19.08], [12.84, 4.23, 19.07], [11.18, 1.94, 19.78], [13.75, 1.95, 19.8], [16.32, 6.1, 20.61], [13.73, 6.08, 20.6], [14.51, 3.74, 21.47], [11.94, 3.76, 21.48], [12.96, 1.5, 22.11], [15.52, 1.5, 22.19], [0.97, 3.04, 13.03]]}, "notes_on_the_results": {"doubts": ["For F as an interstitial, at the boundary: its lowest form also has Al of the clean cell over 0.7 Å from any site, as when the guest pushes an atom aside or takes its place."]}, "run_times": ["search for forms and paths on the learned potential PET-MAD (181 atoms): 8,364 s on 16 vCPUs (AMD EPYC).", "r²SCAN relaxations of forms, paths and saddles in the DFT code, 16 runs (181 atoms): 9 to 148 s each on one H100.", "force constants on the learned potential PET-MAD, from which DFT's optimiser starts, 11 runs (181 atoms): 65 to 213 s each on 8 vCPUs (AMD EPYC, Intel Xeon).", "search for forms and paths on the learned potential PET-MAD, 24 runs (129 to 181 atoms): 4 to 1,260 s each on 8 vCPUs (AMD EPYC, Intel Xeon).", "r²SCAN single point, with a search for lower electronic states, in the DFT code, 14 runs (129 to 181 atoms): 52 to 138 s each on one H100.", "PBEsol stresses of the perfect crystal, for its lattice, in the DFT code (2 atoms): 5 s on 16 vCPUs (AMD EPYC).", "PBEsol single point, with a search for lower electronic states, in the DFT code, 7 runs (129 to 181 atoms): 24 to 34 s each on one H100.", "RPBE stresses of the perfect crystal, for its lattice, in the DFT code (2 atoms): 5 s on 16 vCPUs (AMD EPYC).", "RPBE single point, with a search for lower electronic states, in the DFT code, 7 runs (129 to 181 atoms): 24 to 32 s each on one H100.", "r²SCAN relaxations of forms, paths and saddles in the DFT code, 24 runs (129 atoms): 36 to 2,987 s each on 8 vCPUs (AMD EPYC, AMD EPYC 9755, Intel Xeon, Intel Xeon 6975P-C).", "r²SCAN single point, with a search for lower electronic states, in the DFT code (128 atoms): 607 s on 16 vCPUs (Intel Xeon).", "PBEsol single point, with a search for lower electronic states, in the DFT code (128 atoms): 121 s on 16 vCPUs (AMD EPYC).", "RPBE single point, with a search for lower electronic states, in the DFT code (128 atoms): 146 s on 16 vCPUs (AMD EPYC)."]}